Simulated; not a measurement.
{"property": "how strain changes a point defect's energies", "host": "monoclinic HfO2", "formula": "HfO2", "defect": "Mg on a site of Hf paired with Ta on a site of Hf", "symbol": "Mg_Hf–Ta_Hf", "method": "Plane-wave PAW DFT, in a supercell of 144 sites with one k-point away from Γ, Gaussian smearing of 0.01 eV and no symmetry, at 0 K and without vibrations, dispersion or spin–orbit coupling. Each charge starts from its own lowest site, structure and spin, which a search of many sites, rebonded shapes and random moves had found in r²SCAN and HSE06, without strain and with an older build. HSE06 relaxed the atoms to 0.005 eV/Å without strain, and to 0.01 at each strain of the series. DD-r²SCAN and r²SCAN each moved the atoms again, without strain. Each method has its own lattice and elastic constants, and its cutoff's middle is 510 eV in HSE06, 570 eV in DD-r²SCAN and 570 eV in r²SCAN. DD-r²SCAN is a dielectric-dependent global hybrid on r²SCAN, whose 22.0% of exact exchange is the inverse of r²SCAN's optical permittivity. Each relaxed cell was searched for lower electronic states, with an open shell's net spin held. A strained one starts from the unstrained structure and magnetic order, so another form may come lower under strain. Dipoles come from the stress less the perfect supercell's, averaged over the defect's own symmetry. Charged formation energies have Kumagai and Oba's correction, with r²SCAN's static permittivity and its slope in the strain. Their dipoles take the band edge's own slope, in place of the program's estimated offset.", "known_error": "Against measurements, and as a share of their mean size, HSE06 missed the volumes of 12 dopants in Si, Ge, GaAs and diamond by 20% on average, the pressure shifts of 16 levels in Si, Ge, GaAs and InP by 19%, and the traceless dipoles of 6 defects in Si and diamond by 26%, with every clear sign right. Most of those levels' shifts are largely the band's own. No other host was checked, and so no oxide or nitride.", "definitions": "Strain and stress are positive in tension. The conventional cell's a lies along x and its b in the plane of x and y, and tensors are listed as xx, yy, zz, yz, xz and xy. The elastic dipole is minus the formation energy's slope in the strain, with the atoms' chemical potentials fixed. The relaxation volume is that energy's slope in the pressure, where 1 Å³ is 6.24 meV/GPa. It's the crystal's change of volume at a fixed number of sites. An atom's listed neighbours are only its nearest, and may leave out bonds that are over about a tenth longer. A charged defect's values depend on where its electrons go, and have the Fermi level tied to the valence band's top unless they name the conduction band. Where a strain splits either edge, dipoles and slopes take its mean, while the series takes the highest valence state and the lowest conduction one. Under biaxial strain the crystal is a film on the named plane with a free face, and under uniaxial stress a bar along the named direction with free sides, both by linear elasticity. The values hold only for the printed form and its copies under the host's symmetry. Any form on an unlike site or along an unlike bond wasn't strained, though it can lie close in energy and have slopes of the other sign.", "notes": ["At the charge -3: In the search this pair lay above its separated parts at every Fermi level, so it isn't bound, and would last only while they can't move.", "By the search it can also take the charge +1, at which it wasn't strained.", "All the methods share a supercell and k-point that needn't have the host's symmetry. Where an unpaired electron has nearly equal orbitals to choose from, that can pick one or turn the dipole."], "host_crystal": {"space_group": "P2_1/c", "a_b_c_Å": {"HSE06": [5.127, 5.174, 5.302], "DD-r²SCAN": [5.102, 5.164, 5.274], "r²SCAN": [5.113, 5.182, 5.295]}, "β_in_HSE06_degrees": 99.6, "volume_per_atom_Å3": {"HSE06": 11.56, "DD-r²SCAN": 11.42, "r²SCAN": 11.53}, "bulk_modulus_GPa": {"HSE06": 209, "DD-r²SCAN": 202, "r²SCAN": 195}, "elastic_constants_in_HSE06_GPa": {"C11": 358, "C12": 180, "C13": 107, "C15": 45, "C22": 421, "C23": 174, "C25": -9, "C33": 305, "C35": 2, "C44": 97, "C46": -11, "C55": 101, "C66": 141}, "band_gap_eV": {"HSE06": 5.72, "DD-r²SCAN": 6.59, "r²SCAN": 4.59}, "gap_under_pressure_meV_per_GPa": {"HSE06": 0.4, "DD-r²SCAN": 7.8, "r²SCAN": 5.4}, "dipole_to_add_per_unit_charge_for_the_conduction_band_in_HSE06_eV": [0.9, 1.7, -2.1, 0.0, -2.7, 0.0]}, "states": [{"charge": -1, "net_spin_μB": 0, "structure_in_HSE06": {"point_group_within_0.1_Å": "1", "in_words": "One Mg has 6 O at 2.04 to 2.27 Å, and lies on a site of Hf, which in the perfect crystal has 7 neighbours at a mean 2.15 Å. One Ta has 7 O at 1.89 to 2.24 Å, and lies on a site of Hf, which in the perfect crystal has 7 neighbours at a mean 2.15 Å.", "nearest_atoms_Å": ["Mg -1.18 0.20 -1.06", "Ta 1.17 -0.20 1.06", "O -0.36 0.90 0.90", "O 0.07 -1.63 1.79", "O 0.56 -0.82 -0.71", "O -0.07 1.76 -1.82", "O 1.87 1.25 2.44", "O 2.80 -1.26 0.17", "O -1.90 -1.22 -2.54", "O 2.30 1.33 -0.10", "O -2.77 1.38 -0.07", "O 2.32 -1.20 2.69", "O -2.35 -1.34 0.12"]}, "Bader_charges_and_volumes_in_HSE06": "Mg +1.77 e and 4.9 Å³; Ta +3.09 e and 9.0 Å³; the perfect host's Hf +2.77 e and 9.8 Å³; the perfect host's O -1.39 e and 12.5 Å³", "elastic_dipole_eV": {"HSE06": [-2.0, -8.1, -5.8, -0.4, -0.1, -1.1], "DD-r²SCAN": [-1.7, -9.0, -4.7, -0.3, -0.4, -1.2], "r²SCAN": [-1.4, -8.2, -4.6, -0.4, -0.2, -1.1]}, "relaxation_volume_Å3": {"HSE06": -3.5, "DD-r²SCAN": -2.8, "r²SCAN": -2.8}, "relaxation_volume_with_the_Fermi_level_at_the_conduction_band_Å3": {"HSE06": -3.6, "DD-r²SCAN": -4.1, "r²SCAN": -3.7}, "slopes_of_the_formation_energy": {"meV_per_%_of_biaxial_strain": {"(0 0 1)": {"HSE06": 48, "DD-r²SCAN": 61, "r²SCAN": 52}}, "meV_per_%_of_strain_under_uniaxial_stress": {"[1 0 0]": {"HSE06": -19, "DD-r²SCAN": -24, "r²SCAN": -24}}}}, {"charge": -2, "net_spin_μB": 1, "structure_in_HSE06": {"point_group_within_0.04_Å": "1", "in_words": "One Mg has 6 O at 2.04 to 2.26 Å, and lies on a site of Hf, which in the perfect crystal has 7 neighbours at a mean 2.15 Å. One Ta has 3 O at 1.98 to 2.02 Å and 4 O at 2.19 to 2.25 Å, and lies on a site of Hf, which in the perfect crystal has 7 neighbours at a mean 2.15 Å. The largest moments, in μB, are 0.69 on Ta.", "nearest_atoms_Å": ["Mg 1.19 0.20 1.02", "Ta -1.18 -0.20 -1.02", "O 0.46 0.92 -0.86", "O -0.56 -0.81 0.76", "O -0.01 -1.64 -1.82", "O 0.11 1.77 1.85", "O -1.82 1.29 -2.48", "O -2.85 -1.29 -0.07", "O 1.94 -1.21 2.56", "O -2.28 1.36 0.14", "O -2.31 -1.21 -2.69", "O 2.86 1.38 0.10", "O 2.39 -1.33 -0.11"]}, "Bader_charges_and_volumes_in_HSE06": "Mg +1.77 e and 4.9 Å³; Ta +2.68 e and 10.5 Å³", "elastic_dipole_eV": {"HSE06": [4.4, -5.8, -3.4, 0.3, -1.4, 1.3], "DD-r²SCAN": [5.6, -6.3, -0.6, 0.3, -1.9, 1.3], "r²SCAN": [4.9, -6.3, -1.4, 0.3, -1.7, 1.3]}, "relaxation_volume_Å3": {"HSE06": -0.2, "DD-r²SCAN": 1.7, "r²SCAN": 1.1}, "relaxation_volume_with_the_Fermi_level_at_the_conduction_band_Å3": {"HSE06": -0.4, "DD-r²SCAN": -0.8, "r²SCAN": -0.6}, "slopes_of_the_formation_energy": {"meV_per_%_of_biaxial_strain": {"(0 0 1)": {"HSE06": -21, "DD-r²SCAN": -4, "r²SCAN": -4}}, "meV_per_%_of_strain_under_uniaxial_stress": {"[1 0 0]": {"HSE06": -77, "DD-r²SCAN": -92, "r²SCAN": -84}}}}, {"charge": -3, "net_spin_μB": 2, "structure_in_HSE06": {"point_group_within_0.04_Å": "1", "in_words": "One Ta has 7 O at 2.05 to 2.28 Å, and lies on a site of Hf, which in the perfect crystal has 7 neighbours at a mean 2.15 Å. One Mg has 6 O at 2.00 to 2.26 Å, and lies 0.18 Å from a site of Hf, which in the perfect crystal has 7 neighbours at a mean 2.15 Å. The largest moments, in μB, are 1.26 on Ta.", "nearest_atoms_Å": ["Ta -1.20 0.19 -1.01", "Mg 1.20 -0.19 1.01", "O -0.49 0.87 0.79", "O 0.50 -0.92 -0.84", "O 0.15 -1.76 1.87", "O 0.05 1.71 -1.80", "O -1.80 -1.35 -2.52", "O -2.26 -1.40 0.16", "O 1.98 1.21 2.58", "O 2.44 1.34 -0.09", "O -2.88 1.30 -0.02", "O 2.91 -1.37 0.13", "O -2.34 1.24 -2.70"]}, "Bader_charges_and_volumes_in_HSE06": "Ta +2.28 e and 12.2 Å³; Mg +1.77 e and 4.9 Å³", "elastic_dipole_eV": {"HSE06": [11.7, -1.9, 0.1, 0.7, -2.2, 0.1], "DD-r²SCAN": [14.3, -1.8, 4.5, 0.7, -2.6, 0.2], "r²SCAN": [12.4, -2.7, 2.9, 0.6, -2.8, -0.1]}, "relaxation_volume_Å3": {"HSE06": 3.8, "DD-r²SCAN": 7.1, "r²SCAN": 5.9}, "relaxation_volume_with_the_Fermi_level_at_the_conduction_band_Å3": {"HSE06": 3.6, "DD-r²SCAN": 3.3, "r²SCAN": 3.3}, "slopes_of_the_formation_energy": {"meV_per_%_of_biaxial_strain": {"(0 0 1)": {"HSE06": -105, "DD-r²SCAN": -89, "r²SCAN": -77}}, "meV_per_%_of_strain_under_uniaxial_stress": {"[1 0 0]": {"HSE06": -134, "DD-r²SCAN": -160, "r²SCAN": -147}}}}], "levels": [{"transition": "(-1/-2)", "above_the_valence_band_eV": {"HSE06": 5.04, "DD-r²SCAN": 5.5, "r²SCAN": 4.32}, "growth_of_its_distance_from_the_valence_band_meV_per_GPa": {"HSE06": 20, "DD-r²SCAN": 28, "r²SCAN": 25}, "growth_of_its_distance_from_the_conduction_band_meV_per_GPa": {"HSE06": -20, "DD-r²SCAN": -21, "r²SCAN": -19}}, {"transition": "(-2/-3)", "notes": ["In r²SCAN it lies outside the gap."], "above_the_valence_band_eV": {"HSE06": 5.63, "DD-r²SCAN": 6.12, "r²SCAN": 4.77}, "growth_of_its_distance_from_the_valence_band_meV_per_GPa": {"HSE06": 25, "DD-r²SCAN": 33, "r²SCAN": 30}, "growth_of_its_distance_from_the_conduction_band_meV_per_GPa": {"HSE06": -25, "DD-r²SCAN": -26, "r²SCAN": -24}}], "agreement_of_the_methods": "Each of the defect's volumes and slopes has 3 methods. Of the 16 that aren't close to zero, they differ on the sign of 1 (the volume of the charge -2), and their range is a median 23% of the largest size. They agree on the order of the charges' volumes.", "series_in_HSE06": {"hydrostatic_pressure": {"volume_change_%": [-1.5, 0.0, 1.5], "pressure_GPa": [3.05, 0.0, -3.16], "band_gap_eV": [5.732, 5.718, 5.723], "charge_-1": {"change_in_formation_energy_meV": [-61, 0, 71], "mean_distance_from_Mg_to_its_6_nearest_O_Å": [2.154, 2.166, 2.181], "mean_distance_from_Ta_to_its_3_nearest_O_Å": [1.933, 1.936, 1.939]}, "charge_-2": {"change_in_formation_energy_meV": [14, 0, 17], "mean_distance_from_Mg_to_its_6_nearest_O_Å": [2.149, 2.162, 2.176], "mean_distance_from_Ta_to_its_5_nearest_O_Å": [2.074, 2.08, 2.086]}, "charge_-3": {"change_in_formation_energy_meV": [104, 0, -53], "mean_distance_from_Ta_to_its_7_nearest_O_Å": [2.164, 2.175, 2.186], "mean_distance_from_Mg_to_its_3_nearest_O_Å": [2.061, 2.065, 2.071]}, "(-1/-2)_above_the_valence_band_eV": [5.12, 5.045, 4.991], "(-2/-3)_above_the_valence_band_eV": [5.721, 5.631, 5.561]}, "biaxial_strain_on_(0 0 1)": {"strain_%": [-2.0, -1.0, 0.0, 1.0, 2.0], "stress_GPa": [-8.91, -4.41, 0.0, 4.24, 8.28], "volume_change_per_unit_strain": 1.08, "band_gap_eV": [5.882, 5.782, 5.718, 5.67, 5.63], "rise_of_the_valence_top_beyond_its_mean_slope_meV": [-37, -8, 0, -7, -28], "charge_-1": {"change_in_formation_energy_meV": [-105, -52, 0, 44, 78], "mean_distance_from_Mg_to_its_6_nearest_O_Å": [2.127, 2.146, 2.166, 2.186, 2.206], "mean_distance_from_Ta_to_its_3_nearest_O_Å": [1.931, 1.933, 1.936, 1.938, 1.94]}, "charge_-2": {"change_in_formation_energy_meV": [50, 22, 0, -21, -46], "mean_distance_from_Mg_to_its_6_nearest_O_Å": [2.125, 2.143, 2.162, 2.182, 2.203], "mean_distance_from_Ta_to_its_5_nearest_O_Å": [2.055, 2.068, 2.08, 2.091, 2.102]}, "charge_-3": {"change_in_formation_energy_meV": [218, 102, 0, -102, -203], "mean_distance_from_Ta_to_its_7_nearest_O_Å": [2.152, 2.163, 2.175, 2.186, 2.197], "mean_distance_from_Mg_to_its_3_nearest_O_Å": [2.041, 2.053, 2.065, 2.076, 2.087]}, "(-1/-2)_above_the_valence_band_eV": [5.2, 5.118, 5.045, 4.98, 4.921], "(-2/-3)_above_the_valence_band_eV": [5.798, 5.711, 5.631, 5.551, 5.474]}, "uniaxial_stress_along_[1 0 0]": {"strain_%": [-1.0, 0.0, 1.0], "stress_GPa": [-2.48, 0.0, 2.59], "volume_change_per_unit_strain": 0.49, "band_gap_eV": [5.737, 5.718, 5.7], "charge_-1": {"change_in_formation_energy_meV": [20, 0, -18], "mean_distance_from_Mg_to_its_6_nearest_O_Å": [2.163, 2.166, 2.17], "mean_distance_from_Ta_to_its_3_nearest_O_Å": [1.936, 1.936, 1.936]}, "charge_-2": {"change_in_formation_energy_meV": [78, 0, -77], "mean_distance_from_Mg_to_its_6_nearest_O_Å": [2.158, 2.162, 2.166], "mean_distance_from_Ta_to_its_5_nearest_O_Å": [2.076, 2.08, 2.084]}, "charge_-3": {"change_in_formation_energy_meV": [138, 0, -135], "mean_distance_from_Ta_to_its_7_nearest_O_Å": [2.172, 2.175, 2.178], "mean_distance_from_Mg_to_its_3_nearest_O_Å": [2.064, 2.065, 2.066]}, "(-1/-2)_above_the_valence_band_eV": [5.103, 5.045, 4.986], "(-2/-3)_above_the_valence_band_eV": [5.691, 5.631, 5.573]}}, "run_times": ["HSE06 relaxation and search for lower states of the perfect supercell, in the DFT code (144 atoms): 42 s on one H200.", "HSE06 relaxation and search for lower states, in the DFT code, 3 runs (144 atoms): 46 to 63 s each on one H100.", "HSE06 relaxations and searches for lower states under strain of the perfect supercell, in the DFT code, 2 runs (144 atoms): 76 to 92 s each on one H200.", "HSE06 relaxations and searches for lower states under strain of the perfect supercell, in the DFT code (144 atoms): 138 s on one H100.", "HSE06 relaxations and searches for lower states under strain, in the DFT code, 3 runs (144 atoms): 275 to 412 s each on one H100.", "DD-r²SCAN relaxation and search for lower states of the perfect supercell, in the DFT code (144 atoms): 56 s on one H200.", "DD-r²SCAN relaxation and search for lower states, in the DFT code, 3 runs (144 atoms): 62 to 78 s each on one H100.", "r²SCAN relaxation and search for lower states of the perfect supercell, in the DFT code (144 atoms): 178 s on 16 vCPUs (AMD EPYC).", "r²SCAN relaxation and search for lower states, in the DFT code, 3 runs (144 atoms): 239 to 430 s each on 16 vCPUs (AMD EPYC 9755, Intel Xeon 6975P-C)."]}